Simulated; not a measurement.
{"reaction": "MoO2(acac)2 + NH3 → Mo(NH2O)(acac)2(OH)", "what": "[3+2] addition in the gas: the H–NH2 bond of NH3 splits between two oxo ligands, which reduces the Mo.", "abbreviations": {"acac": "acetylacetonate, C5H7O2"}, "about": "One reaction of two uncharged molecules in the gas. The first is a precursor for atomic layer or chemical vapour deposition, a fragment of one or the product of its earlier exchanges, and the other a co-reactant, etchant, by-product or radical that it may meet. Such reactions run where doses overlap, and are only analogues of those on a surface. The reaction was listed by rule, so the same pair may react faster in another way, and its molecules may never have been made. Each is taken as a monomer, though some, such as BH3 and many of Al's, dimerise. Formulas show which atoms are joined, and no multiple bonds.", "method": {"program": "PySCF 2.15.1, in Gaussian basis sets with density fitting. Elements beyond Kr have scalar-relativistic core potentials, and lighter ones no relativity.", "search": "The learned potential OrbMol-v2 searched each molecule's shapes, conformers and spins. It sought the path from random guesses with the bonds half made, and by drawing the free molecules together, and followed each saddle down on both sides. Isomers of one complex are taken to interconvert freely.", "structures": "The lowest few forms of each molecule and the lowest path's saddles were relaxed in ωB97X-D3(BJ), in def2-TZVP with def2-SVP on C and H. So were that path's intermediates, and the reactants' complex and the deepest one where the potential binds them by over 34 kJ/mol, in one whole spin. That functional also gave the harmonic vibrations (by finite differences), the dipoles, the Mayer bond orders and the Hirshfeld charges, whose free atoms are spherical, spin-restricted Hartree–Fock ones.", "energies": "Single points on those structures in def2-TZVPD, with no counterpoise correction. ωB97M-V is the main method, and each molecule has the spin that is lowest in it. Open shells are unrestricted, and so is a singlet saddle, pair's complex or molecule with a partly filled d shell, where ωB97X-D3(BJ) finds that lower. Those states were tested for stability only in that functional, from which the others start. The d⁰ molecules of Cr, Ru and Os were tested too, unless a doubt says otherwise, but are taken as open shells only where all four functionals prefer that by 8 kJ/mol or more, since exact exchange favours it. Other singlet molecules are restricted and untested. r²SCAN has no exact exchange, and usually puts barriers too low. Spin–orbit coupling is left out, but for the levels of free O, OH and halogen atoms, which are from separate first-order PBE0 runs in our DFT code.", "thermal_terms": "Ideal gases at 1 bar, of rigid rotors with unscaled harmonic vibrations, each in one conformer. The entropy of modes under about 100 cm⁻¹ is damped by Grimme's formula. All the methods share these terms.", "rates": "Transition-state theory from the free reactants over each saddle, with Eckart's tunnelling. That is in series with their meeting, as hard spheres 5 Å across, and with the products' parting, by detailed balance with such a meeting (or for a single product, with its falling apart at kT/h). They're forward rates, in the limit of high pressure, with any complex in a steady state. An error of 10 kJ/mol changes one eightfold at 300 °C. The shared entropies' error can be tenfold too, and isn't in the spread."}, "known_errors": ["Against measurements on small molecules, ωB97M-V missed three of our five marks. Its reaction enthalpies are off by 7 kJ/mol on average (8%) in 27 cases with no transition metal, which passed, and by 20 (24%) in 14 with one, which missed. Its 16 rates of abstraction are off threefold on average, which passed. Its 12 other rates are off twentyfold, and their changes between like cases by 106%, which missed. The worst are its only two of transition metals: Ti(NMe2)4 with NH3 is ten million times too slow, for no known reason, and Fe(CO)4 with H2, which changes spin, 20,000 times too fast. Its 20 activation energies are off by 7 kJ/mol (42%), which missed. In that order CCSD(T), which lacks that Ti case, is off by 6%, 16%, elevenfold, eightfold and 21%. Four more cases have no calculated rate. Nearly all the rates are of silanes and germanes, and none is of Mo, W, Ru, Rh or Ir, nor of an exchange between centres, a silylation, an addition to an oxo or a transfer of O.", "In 47 random cases with a rate, most of them small, a separate search from other random starts gave one over ten times higher in 1 (2%), by 300,000 times, and over ten times lower in 2.", "DFT refines only the potential's lowest saddle for a stage, unless that fails. "], "molecules": {"MoO2(acac)2": {"spin": "singlet", "charges_e": ["Mo +0.93"], "dipole_D": 7.13, "symmetry_number": 2}, "NH3": {"spin": "singlet", "reacting_bonds": ["H–N 1.01 Å, order 1.00"], "dipole_D": 1.7, "symmetry_number": 3}, "Mo(NH2O)(acac)2(OH)": {"spin": "triplet", "other_spins_over_it_kJ_mol": {"singlet, as one determinant that mixes spins (⟨S²⟩ is 0.61 in ωB97M-V), so the pure spin's gap can be twice this": {"ωB97M-V": 19.3, "PW6B95-D3(BJ)": 10.6, "PBE0-D3(BJ)": 17.3, "r²SCAN-D4": 14.3}}, "reacting_bonds": ["H–O 0.96 Å, order 0.94", "N–O 1.38 Å, order 1.01"], "charges_e": ["Mo +0.70", "N -0.10"], "dipole_D": 1.77, "symmetry_number": 1}}, "the_parted_bond_in_the_product": "H–N 3.53 Å, order 0.00", "reaction_enthalpy_at_298_K_kJ_mol": {"ωB97M-V": 144.9, "PW6B95-D3(BJ)": 166.8, "PBE0-D3(BJ)": 156.0, "r²SCAN-D4": 196.7, "range": "51.8 kJ/mol, 31% of their mean size", "signs": "agree"}, "of_which_zero_point_kJ_mol": 12.3, "reaction_entropy_at_298_K_J_mol_K": -137.8, "ωB97M-V_reaction_free_energy_at_1_bar_kJ_mol": {"100 °C": 196.7, "200 °C": 211.0, "300 °C": 225.3, "400 °C": 239.4}, "paths": [{"whole_spin": "singlet", "tries": 340, "path": "The lowest found, which DFT didn't confirm whole, so it has no rate. A lower one may exist.", "stages": [{"saddle_between": "the reactants' complex and an intermediate that of the reacting bonds has only the old H–N and the new N–O, by descents in DFT", "imaginary_mode_cm-1": "732i", "enthalpy_over_the_free_reactants_at_298_K_kJ_mol": {"ωB97M-V": 232.8, "PW6B95-D3(BJ)": 237.4, "PBE0-D3(BJ)": 235.8, "r²SCAN-D4": 252.9, "range": "20.1 kJ/mol, 8% of their mean size", "signs": "agree"}, "of_which_zero_point_kJ_mol": 9.0, "entropy_at_298_K_J_mol_K": -147.8, "parting": ["H–N 1.03 Å, order 0.94"], "forming": ["H–O 3.54 Å, order 0.00", "N–O 1.62 Å, order 0.66"], "other_bonds_between_the_two": ["Mo–N 2.99 Å, order 0.15"], "charge_on_the_first_reactants_atoms_e": -0.45, "structure_Å": "Mo 0.00 0.00 0.00; C -2.17 2.38 3.03; H -1.96 2.67 4.07; H -3.13 1.84 2.98; H -2.29 3.29 2.41; C -1.09 1.52 2.43; O -1.28 1.20 1.22; C 0.01 1.15 3.22; H 0.03 1.52 4.25; C 1.09 0.34 2.81; C 2.19 0.03 3.81; H 3.14 0.40 3.40; H 2.27 -1.06 3.91; H 2.01 0.48 4.79; O 1.26 -0.18 1.67; C 1.05 4.42 0.17; H 2.14 4.41 -0.01; H 0.61 5.33 -0.27; H 0.90 4.43 1.26; C 0.45 3.15 -0.38; O 0.98 2.07 -0.01; C -0.67 3.23 -1.26; H -1.06 4.21 -1.51; C -1.24 2.12 -1.88; C -2.35 2.29 -2.88; H -2.60 3.34 -3.06; H -2.07 1.81 -3.83; H -3.24 1.76 -2.50; O -0.85 0.90 -1.70; O -0.90 -1.39 0.11; O 1.50 -0.56 -1.03; N 1.35 -0.42 -2.64; H 0.48 0.11 -2.78; H 2.17 0.06 -2.99; H 1.28 -1.37 -3.00"}, {"no_saddle_in_DFT": "The potential has one between an intermediate and the product. DFT converged no saddle from it.", "electronic_energy_of_the_potentials_saddle_over_the_free_reactants_kJ_mol": {"ωB97M-V": 244.6, "PW6B95-D3(BJ)": 256.6, "PBE0-D3(BJ)": 250.1, "r²SCAN-D4": 285.4, "range": "40.8 kJ/mol, 16% of their mean size", "signs": "agree"}}], "lowest_complexes_found": [{"what": "an intermediate that of the reacting bonds has only the old H–N and the new N–O", "enthalpy_over_the_free_reactants_at_298_K_kJ_mol": {"ωB97M-V": 202.0, "PW6B95-D3(BJ)": 220.0, "PBE0-D3(BJ)": 221.3, "r²SCAN-D4": 268.7, "range": "66.7 kJ/mol, 29% of their mean size", "signs": "agree"}, "entropy_at_298_K_J_mol_K": -150.4, "parting": ["H–N 1.03 Å, order 0.94"], "forming": ["H–O 3.59 Å, order 0.00", "N–O 1.39 Å, order 1.06"], "charge_on_the_first_reactants_atoms_e": -0.52}]}, {"whole_spin": "triplet", "tries": 336, "path": "The lowest found. A lower one may exist.", "stages": [{"imaginary_mode_cm-1": "1161i", "enthalpy_over_the_free_reactants_at_298_K_kJ_mol": {"ωB97M-V": 279.4, "PW6B95-D3(BJ)": 278.7, "PBE0-D3(BJ)": 267.3, "r²SCAN-D4": 277.4, "range": "12.1 kJ/mol, 4% of their mean size", "signs": "agree"}, "of_which_zero_point_kJ_mol": 6.0, "entropy_at_298_K_J_mol_K": -139.8, "parting": ["H–N 1.04 Å, order 0.90"], "forming": ["H–O 1.71 Å, order 0.12", "N–O 1.67 Å, order 0.62"], "other_bonds_between_the_two": ["Mo–N 2.97 Å, order 0.13"], "charge_on_the_first_reactants_atoms_e": -0.41, "spin_on_them": 1.71, "structure_Å": "Mo 0.00 0.00 0.00; C -2.41 1.56 3.36; H -3.27 0.89 3.28; H -2.68 2.51 2.86; H -2.20 1.76 4.42; C -1.24 0.95 2.63; O -1.42 0.72 1.40; C -0.05 0.66 3.35; H -0.03 0.91 4.41; C 1.08 0.04 2.81; C 2.26 -0.25 3.70; H 2.48 -1.33 3.66; H 2.09 0.05 4.75; H 3.14 0.28 3.31; O 1.24 -0.33 1.60; C 0.90 4.40 0.52; H 1.96 4.43 0.22; H 0.87 4.34 1.62; H 0.41 5.32 0.19; C 0.27 3.16 -0.06; O 0.75 2.06 0.33; C -0.79 3.28 -0.99; H -1.13 4.28 -1.26; C -1.37 2.19 -1.65; C -2.43 2.42 -2.69; H -3.35 1.88 -2.40; H -2.09 1.98 -3.65; H -2.67 3.48 -2.84; O -1.07 0.96 -1.45; O -0.67 -1.58 -0.20; O 1.44 -0.39 -1.22; N 1.36 -1.95 -1.78; H 0.48 -2.23 -1.29; H 2.20 -2.41 -1.47; H 1.29 -1.88 -2.79"}]}], "rates": {"whole_spin": "triplet", "caution": "The singlet path has no rate, and may lie lower, so the real rate may be far higher than the one given.", "°C": [100, 200, 300, 400], "log10_rate_constant_cm3_per_molecule_and_s": {"ωB97M-V": [-52.4, -44.2, -38.8, -34.9], "PW6B95-D3(BJ)": [-52.3, -44.1, -38.7, -34.9], "PBE0-D3(BJ)": [-50.7, -42.9, -37.7, -34.0], "r²SCAN-D4": [-52.2, -44.0, -38.6, -34.8], "range": [1.7, 1.3, 1.1, 0.9]}, "ωB97M-V_log10_chance_per_collision": [-43.2, -35.0, -29.6, -25.8], "ωB97M-V_limited_at_300_°C_by": "a saddle", "ωB97M-V_tunnelling_factor_at_the_highest_saddle": [2.7, 1.8, 1.5, 1.3]}, "doubts": ["A single product has to lose its energy in collisions, so at a reactor's low pressure the rate can be far lower, or the product may fall apart in another way.", "The singlet path has no rate, and may lie lower, so the real rate may be far higher than the one given.", "Some of these results are doubtful; see the notes after them."], "notes_on_the_results": {"doubts": ["On the potential the singlet saddle's descent towards the products stops in a strained form, about 44 kJ/mol over them. The way between the two wasn't sought, so the barrier may be higher.", "The rate is the triplet path's, which the reactants in their lowest spins can reach only by a change of spin. That crossing wasn't calculated, and can make it far slower."]}, "run_times": ["search over shapes, conformers and spins, with the learned potential OrbMol-v2, 2 runs (31 to 35 atoms): 189 to 324 s each on 16 vCPUs (AMD EPYC).", "ωB97X-D3(BJ) relaxations and vibrations, and single points in four functionals, in PySCF, 2 runs (31 to 35 atoms): 3,719 to 27,778 s each on 32 vCPUs (AMD EPYC).", "search over shapes, conformers and spins, with the learned potential OrbMol-v2 (4 atoms): 12 s on 4 vCPUs (AMD EPYC).", "ωB97X-D3(BJ) relaxations and vibrations, and single points in four functionals, in PySCF (4 atoms): 16 s on 4 vCPUs (AMD EPYC).", "search for a reaction's path, with the learned potential OrbMol-v2, 4 runs (35 atoms): 2,544 to 3,950 s each on 16 vCPUs (AMD EPYC, Intel Xeon).", "ωB97X-D3(BJ) saddle search and vibrations, and single points in four functionals, in PySCF, 3 runs (35 atoms): 10,891 to 16,091 s each on 32 vCPUs (AMD EPYC).", "ωB97X-D3(BJ) relaxation of a complex, its vibrations, and single points in four functionals, in PySCF (35 atoms): 10,301 s on 32 vCPUs (AMD EPYC)."]}